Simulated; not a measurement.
{"formula": "Pa2CH2", "space_group": "P-3m1", "property": "Bader charges", "method": {"name": "r²SCAN, with Bader's analysis of the density", "program": "our DFT code", "known_error": "In our tests on over 100 crystals, our DFT code's and VASP's mean charges of an element differed by 0.01 e in the median, and by about 0.3 e at most, in perchlorates, where our DFT code's match a calculation with all the electrons."}, "notes": ["A Bader charge is not an oxidation state: in a salt it's usually smaller, and in an alloy it also counts how the atoms share the space.", "Our own script averages the atoms' charges, and gives any maximum of the density on a bond between two like atoms of a non-metal or metalloid to those atoms.", "Electrons between the atoms, as in an electride, count as an atom's unless the density has a maximum there.", "The values leave out spin–orbit coupling.", "The remaining notes are on the crystal's structure and ground state.", "Few compounds of Pa have been made, so a missing competing phase is likelier than usual.", "DFT can miss strong correlation in the 5f bands of protactinium, so the real states at the Fermi level may be quite different."], "structure": {"cell": {"a": 3.575, "c": 6.189}, "sites": [["Pa", "2d", "1/3", "2/3", 0.2279], ["C", "1a", 0, 0, 0], ["H", "2d", "1/3", "2/3", 0.6064]], "relaxed_in": "r²SCAN", "starting_structure": "a guess, made by putting other elements into another crystal's structure, and relaxing or resizing it with learned potentials"}, "values": {"mean_charges_e": {"Pa": 1.7, "C": -2.01, "H": -0.69}, "mean_basin_volumes_Å3": {"Pa": 20.7, "C": 13.7, "H": 6.7}}, "ground_state": {"method": "r²SCAN", "program": "our DFT code", "energy_above_hull_meV_per_atom": 0, "magnetic_order": "none"}, "run_times": {"this_property": ["Our DFT code, r²SCAN single point with Bader charges (5 atoms, 1,536 k-points): 21 s on 4 vCPUs (Intel Xeon)."]}}